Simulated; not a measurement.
{"series": "Wet etching by HF with H₃O⁺, with 3 further water molecules: MH–H with two M′H₃ groups", "what_changes": "the elements M and M′", "about": "These values are gathered from the members' own records, and the series may have further members that aren't given here. A pair of members is compared in the methods that have both. The methods disagree on it if two put it in opposite orders, each by more than any stated margin, and it's otherwise too close to tell if one is within that margin. Signs are counted likewise. A percentage is null where the mean size is within the margin. Agreement between methods doesn't show that they're right.", "quantities": [{"quantity": "the free-energy barrier at 25 °C, in kJ/mol, as the largest rise from the separate reactants, their complex or an intermediate", "methods_and_checks": ["Each cluster is a free molecule, whose name gives the bond that breaks after a dash, or as atoms 1 and 2 of its SMILES, and one step's rate isn't a film's etch rate. The functionals' values are def2-TZVPD single points by PySCF 2.15.1, in SMD water unless another continuum is named, on B3LYP-D4's structures, which a learned potential proposed, and with B3LYP-D4's vibrations. Any CCSD(T) is Psi4 1.11's DLPNO, with MP2's correction to the basis limit and ωB97M-V's solvation. The separate reactants are the cluster alone, and the etchant with its waters, each at 1 mol/L but for water, which is pure. Every method's barrier is along the path whose top is the lowest found by ωB97M-V, though it may start from a minimum beside that path, and every method's highest free energy is on that same path, which needn't be the lowest by the other methods. These calculations missed their check against measurements. ωB97M-V's barriers are 13 kJ/mol (17%) off on average for molecules in water, and order 49 of 53 clearly different pairs rightly, but its differences are about as far off as the measured ones are large. Against films' etch rates it's 27 kJ/mol (30%) off for Si, Ge and their compounds, and 44 (54%) too low for metals' oxides. It orders only 24 of 35 clear pairs of films rightly, and wrongly makes nitride faster than silica in dilute HF, and Ge slower than Si in H₂O₂.", "The etchant's parts start together, and the cost of bringing them together from a dilute bath is left out."], "members": [{"member": "SiH(SiH₃)₂–H", "note": "Direct. Its zero leaves out the coming together of HF and H₃O⁺ from a dilute bath, whose free energy is +21 kJ/mol by ωB97M-V at 1 mol/L, from three waters round each.", "ωB97M-V": 101.6, "PBE0-D3(BJ)": 99.1, "r²SCAN-D4": 91.4, "LC-ωPBE-D3(BJ)": 104.8, "CCSD(T)": 112.6, "ωB97M-V in C-PCM": 112.0}, {"member": "SiH(GeH₃)₂–H", "note": "Direct. Its zero leaves out the coming together of HF and H₃O⁺ from a dilute bath, whose free energy is +21 kJ/mol by ωB97M-V at 1 mol/L, from three waters round each.", "ωB97M-V": 100.6, "PBE0-D3(BJ)": 97.5, "r²SCAN-D4": 89.7, "LC-ωPBE-D3(BJ)": 102.7, "ωB97M-V in C-PCM": 114.0}, {"member": "GeH(SiH₃)₂–H", "note": "Direct. Its zero leaves out the coming together of HF and H₃O⁺ from a dilute bath, whose free energy is +21 kJ/mol by ωB97M-V at 1 mol/L, from three waters round each.", "ωB97M-V": 137.8, "PBE0-D3(BJ)": 134.9, "r²SCAN-D4": 125.5, "LC-ωPBE-D3(BJ)": 142.2, "ωB97M-V in C-PCM": 143.9}, {"member": "GeH(GeH₃)₂–H", "note": "Direct. Its zero leaves out the coming together of HF and H₃O⁺ from a dilute bath, whose free energy is +21 kJ/mol by ωB97M-V at 1 mol/L, from three waters round each.", "ωB97M-V": 131.8, "PBE0-D3(BJ)": 130.1, "r²SCAN-D4": 121.1, "LC-ωPBE-D3(BJ)": 135.3, "ωB97M-V in C-PCM": 148.6}], "agreement": {"margin": 4.0, "all methods": {"on_each_member's_sign": {"agree": 4, "disagree": 0}, "on_each_pair's_order": {"agree": 4, "disagree": 1, "too_close_to_tell": 1}}, "PBE0-D3(BJ) against ωB97M-V": {"on_each_member's_sign": {"agree": 4, "disagree": 0}, "on_each_pair's_order": {"agree": 5, "disagree": 0, "too_close_to_tell": 1}, "mean_difference": -2.55, "mean_absolute_difference_as_percent_of_the_mean_size": 2.2, "mean_absolute_difference_in_changes_between_members_as_percent_of_their_mean_size": 3.2}, "r²SCAN-D4 against ωB97M-V": {"on_each_member's_sign": {"agree": 4, "disagree": 0}, "on_each_pair's_order": {"agree": 5, "disagree": 0, "too_close_to_tell": 1}, "mean_difference": -11.0, "mean_absolute_difference_as_percent_of_the_mean_size": 9.3, "mean_absolute_difference_in_changes_between_members_as_percent_of_their_mean_size": 4.6}, "LC-ωPBE-D3(BJ) against ωB97M-V": {"on_each_member's_sign": {"agree": 4, "disagree": 0}, "on_each_pair's_order": {"agree": 5, "disagree": 0, "too_close_to_tell": 1}, "mean_difference": 3.3, "mean_absolute_difference_as_percent_of_the_mean_size": 2.8, "mean_absolute_difference_in_changes_between_members_as_percent_of_their_mean_size": 5.1}, "ωB97M-V in C-PCM against ωB97M-V": {"on_each_member's_sign": {"agree": 4, "disagree": 0}, "on_each_pair's_order": {"agree": 4, "disagree": 1, "too_close_to_tell": 1}, "mean_difference": 11.7, "mean_absolute_difference_as_percent_of_the_mean_size": 9.9, "mean_absolute_difference_in_changes_between_members_as_percent_of_their_mean_size": 24.8}}}, {"quantity": "the path's highest free energy above the separate reactants at 25 °C, in kJ/mol", "methods_and_checks": ["Each cluster is a free molecule, whose name gives the bond that breaks after a dash, or as atoms 1 and 2 of its SMILES, and one step's rate isn't a film's etch rate. The functionals' values are def2-TZVPD single points by PySCF 2.15.1, in SMD water unless another continuum is named, on B3LYP-D4's structures, which a learned potential proposed, and with B3LYP-D4's vibrations. Any CCSD(T) is Psi4 1.11's DLPNO, with MP2's correction to the basis limit and ωB97M-V's solvation. The separate reactants are the cluster alone, and the etchant with its waters, each at 1 mol/L but for water, which is pure. Every method's barrier is along the path whose top is the lowest found by ωB97M-V, though it may start from a minimum beside that path, and every method's highest free energy is on that same path, which needn't be the lowest by the other methods. These calculations missed their check against measurements. ωB97M-V's barriers are 13 kJ/mol (17%) off on average for molecules in water, and order 49 of 53 clearly different pairs rightly, but its differences are about as far off as the measured ones are large. Against films' etch rates it's 27 kJ/mol (30%) off for Si, Ge and their compounds, and 44 (54%) too low for metals' oxides. It orders only 24 of 35 clear pairs of films rightly, and wrongly makes nitride faster than silica in dilute HF, and Ge slower than Si in H₂O₂.", "The etchant's parts start together, and the cost of bringing them together from a dilute bath is left out."], "members": [{"member": "SiH(SiH₃)₂–H", "ωB97M-V": 101.6, "PBE0-D3(BJ)": 99.1, "r²SCAN-D4": 91.4, "LC-ωPBE-D3(BJ)": 104.8, "CCSD(T)": 112.6, "ωB97M-V in C-PCM": 112.0}, {"member": "SiH(GeH₃)₂–H", "ωB97M-V": 100.6, "PBE0-D3(BJ)": 97.5, "r²SCAN-D4": 89.7, "LC-ωPBE-D3(BJ)": 102.7, "ωB97M-V in C-PCM": 114.0}, {"member": "GeH(SiH₃)₂–H", "ωB97M-V": 137.8, "PBE0-D3(BJ)": 134.9, "r²SCAN-D4": 125.5, "LC-ωPBE-D3(BJ)": 142.2, "ωB97M-V in C-PCM": 143.9}, {"member": "GeH(GeH₃)₂–H", "ωB97M-V": 131.8, "PBE0-D3(BJ)": 130.1, "r²SCAN-D4": 121.1, "LC-ωPBE-D3(BJ)": 135.3, "ωB97M-V in C-PCM": 148.6}], "agreement": {"margin": 4.0, "all methods": {"on_each_member's_sign": {"agree": 4, "disagree": 0}, "on_each_pair's_order": {"agree": 4, "disagree": 1, "too_close_to_tell": 1}}, "PBE0-D3(BJ) against ωB97M-V": {"on_each_member's_sign": {"agree": 4, "disagree": 0}, "on_each_pair's_order": {"agree": 5, "disagree": 0, "too_close_to_tell": 1}, "mean_difference": -2.55, "mean_absolute_difference_as_percent_of_the_mean_size": 2.2, "mean_absolute_difference_in_changes_between_members_as_percent_of_their_mean_size": 3.2}, "r²SCAN-D4 against ωB97M-V": {"on_each_member's_sign": {"agree": 4, "disagree": 0}, "on_each_pair's_order": {"agree": 5, "disagree": 0, "too_close_to_tell": 1}, "mean_difference": -11.0, "mean_absolute_difference_as_percent_of_the_mean_size": 9.3, "mean_absolute_difference_in_changes_between_members_as_percent_of_their_mean_size": 4.6}, "LC-ωPBE-D3(BJ) against ωB97M-V": {"on_each_member's_sign": {"agree": 4, "disagree": 0}, "on_each_pair's_order": {"agree": 5, "disagree": 0, "too_close_to_tell": 1}, "mean_difference": 3.3, "mean_absolute_difference_as_percent_of_the_mean_size": 2.8, "mean_absolute_difference_in_changes_between_members_as_percent_of_their_mean_size": 5.1}, "ωB97M-V in C-PCM against ωB97M-V": {"on_each_member's_sign": {"agree": 4, "disagree": 0}, "on_each_pair's_order": {"agree": 4, "disagree": 1, "too_close_to_tell": 1}, "mean_difference": 11.7, "mean_absolute_difference_as_percent_of_the_mean_size": 9.9, "mean_absolute_difference_in_changes_between_members_as_percent_of_their_mean_size": 24.8}}}]}